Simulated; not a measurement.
{"formula": "Ca2PtSi3", "space_group": "P6/mmm", "property": "plasma frequency and Fermi velocity", "method": {"name": "r²SCAN", "program": "Our DFT code and BoltzTraP2 26.3.1", "known_error": "In our tests on 28 metals, its plasma frequencies missed the measured ones by 13% in the median and were mostly too high, most of all in the magnets Fe and FeSn, at 1.7 and 2.6 times the measured."}, "notes": ["BoltzTraP2 interpolated the bands from 3162 irreducible k-points. The sums over the Fermi surface are at 300 K, without spin–orbit coupling. The plasma frequency is Drude's, unscreened. All electrons are taken to have one mean free path λ, which isn't calculated. Correlations that make electrons heavier are left out."], "structure": {"cell": {"a": 8.18, "c": 4.263}, "sites": [["Ca", "1a", 0, 0, 0], ["Ca", "3f", 0.5, 0, 0], ["Pt", "2d", "1/3", "2/3", 0.5], ["Si", "6m", 0.1662, 0.3324, 0.5]], "relaxed_in": "r²SCAN", "starting_structure": "a guess, made by putting other elements into another crystal's structure, and relaxing or resizing it with learned potentials"}, "values": {"plasma_frequency_eV": 3.18, "rms_fermi_velocity_1e5_m_per_s": 5.46, "resistivity_times_mean_free_path_1e-16_ohm_m2": 27.9, "lowest_plasma_frequency_eV": 2.86, "highest_plasma_frequency_eV": 3.74, "resistivity_times_mean_free_path_along_best_axis_1e-16_ohm_m2": 18.8, "resistivity_times_mean_free_path_along_worst_axis_1e-16_ohm_m2": 36.7}, "ground_state": {"method": "r²SCAN", "program": "our DFT code", "energy_above_hull_meV_per_atom": 0, "magnetic_order": "none"}, "notes_on_the_results": {"notes": ["The plasma frequency is 2.86 eV in the ab plane and 3.74 along c, with a root mean square of 3.18. On their own k-mesh, these sums have 0.27 states per eV and atom at the Fermi level.", "The resistivity times λ is 36.7 × 10⁻¹⁶ Ω m² in the ab plane and 18.8 along c, with a harmonic mean of 27.9.", "The remaining notes are on the crystal's structure and ground state.", "An estimate puts this formula's other structure higher. It rests on a stored DFT result in VASP's r²SCAN, shifted by a fit to the scale of our DFT code's r²SCAN. Only the shift depends on a structure that a learned potential relaxed."]}, "run_times": {"this_property": ["Our DFT code, r²SCAN single point with band energies (12 atoms, 225 k-points, bands at 42 k-points): 19 s on 4 vCPUs (AMD EPYC).", "Our DFT code, r²SCAN single point with band energies, 11 runs (12 atoms, 225 k-points): from 8 s (bands at 228 k-points) to 36 s (bands at 1,581 k-points) on 16 vCPUs (AMD EPYC), summing to 3.2 min.", "BoltzTraP2, band interpolation and Boltzmann transport, 6 runs (12 atoms, 6 bands): from 4 s (42 irreducible k-points) to 2.0 min (3,162 irreducible k-points) on 4 vCPUs (AMD EPYC), summing to 2.6 min.", "Together these used 63 vCPU-minutes."]}}